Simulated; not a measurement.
{"formula": "Zr12InSn3", "space_group": "P4/mmm", "property": "Bader charges", "method": {"name": "r²SCAN, with Bader's analysis of the density", "program": "our DFT code", "known_error": "In our tests on over 100 crystals, our DFT code's and VASP's mean charges of an element differed by 0.01 e in the median, and by about 0.3 e at most, in perchlorates, where our DFT code's match a calculation with all the electrons."}, "notes": ["Sites are numbered by element in the order of the structure's list, and are given only where an element's atoms differ by 0.05 e or more.", "A Bader charge is not an oxidation state: in a salt it's usually smaller, and in an alloy it also counts how the atoms share the space.", "Our own script averages the atoms' charges, and gives any maximum of the density on a bond between two like atoms of a non-metal or metalloid to those atoms.", "Electrons between the atoms, as in an electride, count as an atom's unless the density has a maximum there.", "The values leave out spin–orbit coupling."], "values": {"mean_charges_e": {"Zr": 0.55, "In": -1.5, "Sn": -1.69}, "charges_of_unlike_sites_e": {"Zr1": 0.52, "Zr2": 0.57, "Zr3": 0.55, "Zr4": 0.52, "Zr5": 0.57}, "mean_basin_volumes_Å3": {"Zr": 19.7, "In": 28.7, "Sn": 30.4}}, "structure": {"cell": {"a": 4.468, "c": 17.853}, "sites": [["Zr", "1a", 0, 0, 0], ["Zr", "1b", 0, 0, 0.5], ["Zr", "2g", 0, 0, 0.2489], ["Zr", "4i", 0, 0.5, 0.1251], ["Zr", "4i", 0, 0.5, 0.3743], ["In", "1c", 0.5, 0.5, 0], ["Sn", "1d", 0.5, 0.5, 0.5], ["Sn", "2h", 0.5, 0.5, 0.2505]], "relaxed_in": "r²SCAN", "starting_structure": "a guess, made by putting other elements into another crystal's structure, and relaxing or resizing it with learned potentials"}, "ground_state": {"method": "r²SCAN", "program": "our DFT code", "energy_above_hull_meV_per_atom": 22, "magnetic_order": "none"}, "run_times": {"this_property": ["Our DFT code, r²SCAN single point with Bader charges (16 atoms, 676 k-points): 27 s on 16 vCPUs (AMD EPYC)."]}}